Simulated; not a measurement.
{"material": "I4/mmm Ba₄As₂O(110) on Pnma GeS(100)", "family": "junctions of semiconductors and insulators", "design": {"substrate": "GeS", "film": "Ba4As2O", "fit": 1}, "method": "One abrupt interface between two stoichiometric slabs in vacuum, at 0 K, with the film strained to the substrate. Indices are on the axes of each space group's standard setting. Each crystal was relaxed beforehand in r²SCAN+rVV10 in VASP. The learned potential PET-MAD ranked its faces and endings, and with D3 chose the arrangement, and but for magnetic metals and some other magnets set the film's thinning and inner displacements and each slab's far face, which DFT holds as they are. r²SCAN+rVV10 in our DFT code (PAW, 480 eV, dipole correction) relaxed up to 6 Å on each side of the interface, and the same atoms of each slab alone, for up to three pairs of endings. The values are those of the pair with the highest work of separation less the cost of its two cuts, which is the potential's less what the bare slabs gain in DFT. Band edges are those of the unstrained bulk crystals in HSE06, plus any spin–orbit shift from r²SCAN in VASP, lined up by the atoms' potentials in each slab's middle, and followed to the interface along any field there.", "check_against_measurements": {"summary": "The valence offsets were compared with published measurements on 103 pairs, whatever face was measured, and the conduction offsets on 40, many of them derived from measured gaps. They were 0.91 and 0.93 eV off (root mean square). Half of the valence offsets were within 0.38 eV, but 19 missed by over 1 eV, and the worst by 3.9 eV. Sorted afterwards, those with a face that is said to be made neutral by a partly filled plane, or with a warning of a field, did no better than predicting no change, and those with a gap of over 6 eV were about 1.2 eV off. The work and the dipole are unchecked. About a fifth of the library was added after this comparison: most of its magnets, ordered alloys and semimetals, every crystal of over 24 atoms, and those with Pr, Nd or a noble gas.", "properties": {"valence offset": {"bar": "missed, with a mean error in a change of 0.92 eV, against a bar of 0.35 and 1.76 for predicting no change", "least_change_taken_as_resolved": "0.95 eV"}, "conduction offset": {"bar": "missed, with a mean error in a change of 0.70 eV, against a bar of 0.35 and 1.42 for predicting no change", "least_change_taken_as_resolved": "0.95 eV"}}}, "known_limit": "Our DFT code often warns that a k-mesh, which is shifted off Γ, lacks the crystal's symmetry. For 107 bulk crystals with that warning, the HSE06 gaps were within 0.1 eV of VASP's. Its effect on the slabs is untested.", "warnings": ["Nothing tests how far the two crystals would react in time, or whether this interface could be grown. Other faces, endings or oxygen contents can give very different values."], "caution": "Some of these results are doubtful; see the notes after them.", "substrate": {"formula": "GeS", "space_group": "Pnma", "lattice_lengths_A": [10.519, 3.602, 4.409], "face": "(100)", "cells_in_the_ending": 1, "outer_planes_before_relaxing": "GeS, GeS at 2.5 Å", "on_the_relaxed_bare_face": "each element's outermost atom lies at a depth of 0.0 Å for Ge and 0.3 Å for S", "hse06_gap_eV": 1.69, "r2scan_rvv10_gap_without_spin_orbit_coupling_eV": 1.3, "spin_orbit_coupling_included": true, "bare_ionisation_energy_eV": 5.16, "bare_electron_affinity_eV": 3.47}, "film": {"formula": "Ba4As2O", "space_group": "I4/mmm", "lattice_lengths_A": [5.136, 5.136, 17.242], "face": "(110)", "cells_in_the_ending": 1, "outer_planes_before_relaxing": "Ba, Ba₂As₂O at 1.8 Å (the cut goes through a plane of Ba₂, and leaves it partly filled, with Ba)", "on_the_relaxed_bare_face": "each element's outermost atom lies at a depth of 0.0 Å for Ba, 1.4 Å for O and 1.8 Å for As", "note": "The lattice lengths are the unstrained crystal's, and the bare levels the strained film's.", "hse06_gap_eV": 1.13, "r2scan_rvv10_gap_without_spin_orbit_coupling_eV": 0.94, "spin_orbit_coupling_included": true, "bare_ionisation_energy_eV": 2.3, "bare_electron_affinity_eV": 1.16}, "fit": "1 cell of Ba₄As₂O(110) on 4 of GeS(100), with [1-10] along [010], in 63.5 Å² and 129 atoms; the film is strained by +2.3% and −0.8% in the plane and −0.2% along its normal", "values": {"valence_offset_eV": 1.39, "conduction_offset_eV": 0.83, "work_of_separation_J_per_m2": 0.42, "shortest_distance_across_A": 3.29, "interface_dipole_eV": -1.48, "alignment": "staggered (type II), with the lower conduction edge in GeS and the higher valence edge in Ba₄As₂O"}, "standard_errors": {"valence_offset_eV": 0.2, "conduction_offset_eV": 0.2, "interface_dipole_eV": 0.2}, "definitions": {"valence_offset_eV": "The film's valence edge less the substrate's.", "conduction_offset_eV": "The film's conduction edge less the substrate's.", "work_of_separation_J_per_m2": "The energy to part the interface into two relaxed slabs, with the film still strained.", "shortest_distance_across_A": "The shortest distance between an atom of the substrate and one of the film.", "interface_dipole_eV": "How far joining raises the film's levels against the substrate's, from where a common vacuum level puts them.", "standard_errors": "Rough allowances for tied endings, a field in a slab, charge in r²SCAN's bands or a semimetal's gap on the k-mesh. They aren't statistical, and leave out the method's own error."}, "search": ["the learned potential PET-MAD, with D3's dispersion, relaxed 32 placings, and has a work of separation of 0.52 J/m² for this one", "GeS ends, before relaxing and in one cell of its face, in GeS, GeS at 2.5 Å", "Ba₄As₂O ends, before relaxing and in one cell of its face, in Ba, Ba₂As₂O at 1.8 Å (the cut goes through a plane of Ba₂, and leaves it partly filled, with Ba)"], "other_endings": [], "bonding": "shortest distance across 3.29 Å (Ba–S, the film's atom first); contacts within 1.17 times their covalent radii and 0.7 Å of both atoms' shortest: Ba–S 3.1 per nm² at 3.29 Å, Ba–Ge 3.1 per nm² at 3.35–3.42 Å", "structure": {"cell_A": [[-7.204, 0.0, 0.0], [-3.602, -8.819, 0.0], [0.0, 0.0, 64.0]], "symbols": "Ge S S Ge Ge S S Ge Ge S S Ge Ge S S Ge Ge S S Ge Ge S S Ge Ge S S Ge Ge S S Ge Ge S S Ge Ge S S Ge Ge S S Ge Ge S S Ge Ge S S Ge Ge S S Ge Ge S S Ge Ge S S Ge Ge S S Ge Ge S S Ge Ge S S Ge Ge S S Ge Ba Ba Ba As As O Ba Ba Ba Ba As As O Ba Ba Ba Ba As As O Ba Ba Ba Ba As As O Ba Ba Ba Ba As As O Ba Ba Ba Ba As As O Ba Ba Ba Ba As As O Ba", "substrate_atoms": 80, "positions_from_the_learned_potential_A": [[-4.5, -1.76, 6.52], [-6.3, -0.16, 6.83], [-4.5, -2.35, 8.87], [-6.3, -3.95, 9.17], [-4.5, -0.58, 11.89], [-6.3, -2.17, 12.18], [-4.5, -4.38, 14.25], [-6.3, -2.78, 14.55], [-4.5, -1.63, 17.15], [-6.3, -0.03, 17.44], [-4.5, -2.24, 19.51], [-6.3, -3.83, 19.81], [-4.5, -0.58, 22.41], [-6.3, -2.17, 22.7], [-4.5, -4.38, 24.77], [-6.3, -2.78, 25.07], [-4.5, -1.76, 27.78], [-6.29, -0.17, 28.15], [-4.48, -2.47, 30.14], [-6.3, -4.05, 30.46], [-0.9, -1.76, 6.52], [-2.7, -0.16, 6.83], [-8.1, -2.35, 8.87], [-2.7, -3.95, 9.17], [-0.9, -0.58, 11.89], [-2.7, -2.17, 12.18], [-8.1, -4.38, 14.25], [-2.7, -2.78, 14.55], [-0.9, -1.63, 17.15], [-2.7, -0.03, 17.44], [-8.1, -2.24, 19.51], [-2.7, -3.83, 19.81], [-0.9, -0.58, 22.41], [-2.7, -2.17, 22.7], [-8.1, -4.38, 24.77], [-2.7, -2.78, 25.07], [-0.89, -1.76, 27.76], [-2.69, -0.16, 28.1], [-8.11, -2.49, 30.13], [-2.69, -4.17, 30.33], [-4.5, -6.17, 6.52], [-6.3, -4.57, 6.83], [-4.5, -6.76, 8.87], [-6.3, -8.36, 9.17], [-4.5, -4.99, 11.89], [-6.3, -6.58, 12.18], [-4.5, -8.79, 14.25], [-6.3, -7.19, 14.55], [-4.5, -6.03, 17.15], [-6.3, -4.44, 17.44], [-4.5, -6.64, 19.51], [-6.3, -8.24, 19.81], [-4.5, -4.99, 22.41], [-6.3, -6.58, 22.7], [-4.5, -8.79, 24.77], [-6.3, -7.19, 25.07], [-4.51, -6.22, 27.75], [-6.3, -4.61, 28.11], [-4.48, -6.78, 30.17], [-6.29, -8.31, 30.39], [-8.11, -6.17, 6.52], [-2.7, -4.57, 6.83], [-8.1, -6.76, 8.87], [-9.9, -8.36, 9.17], [-8.1, -4.99, 11.89], [-2.7, -6.58, 12.18], [-8.1, -8.79, 14.25], [-9.91, -7.19, 14.55], [-8.1, -6.03, 17.15], [-2.7, -4.44, 17.44], [-8.1, -6.64, 19.51], [-9.91, -8.24, 19.81], [-8.1, -4.99, 22.41], [-2.7, -6.58, 22.7], [-8.1, -8.79, 24.77], [-9.91, -7.19, 25.07], [-8.09, -6.22, 27.76], [-2.7, -4.61, 28.01], [-8.12, -6.78, 30.19], [-9.91, -8.42, 30.49], [-2.64, -1.89, 57.48], [-8.53, -7.36, 55.64], [-4.95, -4.77, 55.73], [-8.55, -4.23, 55.7], [-5.09, -8.15, 55.68], [-4.56, -2.2, 56.06], [-6.78, -1.75, 54.49], [-3.21, -1.73, 53.95], [-4.82, -7.38, 52.3], [-8.4, -4.72, 52.26], [-4.88, -4.13, 52.26], [-8.53, -8.13, 52.33], [-1.19, -2.0, 52.41], [-3.04, -1.7, 50.55], [-6.64, -1.7, 50.56], [-8.44, -7.42, 48.74], [-4.84, -4.8, 48.74], [-8.44, -4.1, 48.74], [-4.84, -8.12, 48.74], [-4.84, -1.7, 48.74], [-6.64, -1.7, 46.93], [-3.04, -1.7, 46.93], [-4.84, -7.42, 45.12], [-8.44, -4.8, 45.12], [-4.84, -4.1, 45.12], [-8.44, -8.12, 45.12], [-1.24, -1.7, 45.12], [-3.04, -1.7, 43.3], [-6.64, -1.7, 43.31], [-8.44, -7.42, 41.5], [-4.84, -4.8, 41.5], [-8.44, -4.1, 41.5], [-4.84, -8.12, 41.49], [-4.84, -1.7, 41.5], [-6.64, -1.7, 39.68], [-3.04, -1.7, 39.69], [-4.81, -7.34, 37.85], [-8.37, -4.76, 37.95], [-4.88, -4.14, 38.09], [-8.53, -8.17, 37.94], [-1.21, -2.09, 37.88], [-3.26, -1.85, 36.3], [-6.82, -1.79, 35.74], [-8.53, -7.39, 34.53], [-4.97, -4.78, 34.13], [-8.56, -4.27, 34.56], [-5.1, -8.12, 34.64], [-4.67, -2.25, 34.27], [-2.64, -1.8, 32.82]], "relaxed_positions_A": [[-4.5, -1.76, 6.52], [-6.3, -0.16, 6.83], [-4.5, -2.35, 8.87], [-6.3, -3.95, 9.17], [-4.5, -0.58, 11.89], [-6.3, -2.17, 12.18], [-4.5, -4.38, 14.25], [-6.3, -2.78, 14.55], [-4.5, -1.63, 17.15], [-6.3, -0.03, 17.44], [-4.5, -2.24, 19.51], [-6.3, -3.83, 19.81], [-4.5, -0.58, 22.41], [-6.3, -2.17, 22.7], [-4.5, -4.38, 24.77], [-6.3, -2.78, 25.07], [-4.49, -1.71, 27.77], [-6.3, -0.13, 28.13], [-4.48, -2.42, 30.1], [-6.3, -3.99, 30.46], [-0.9, -1.76, 6.52], [-2.7, -0.16, 6.83], [-8.1, -2.35, 8.87], [-2.7, -3.95, 9.17], [-0.9, -0.58, 11.89], [-2.7, -2.17, 12.18], [-8.1, -4.38, 14.25], [-2.7, -2.78, 14.55], [-0.9, -1.63, 17.15], [-2.7, -0.03, 17.44], [-8.1, -2.24, 19.51], [-2.7, -3.83, 19.81], [-0.9, -0.58, 22.41], [-2.7, -2.17, 22.7], [-8.1, -4.38, 24.77], [-2.7, -2.78, 25.07], [-0.89, -1.72, 27.75], [-2.69, -0.12, 28.08], [-8.1, -2.46, 30.11], [-2.68, -4.14, 30.3], [-4.5, -6.17, 6.52], [-6.3, -4.57, 6.83], [-4.5, -6.76, 8.87], [-6.3, -8.36, 9.17], [-4.5, -4.99, 11.89], [-6.3, -6.58, 12.18], [-4.5, -8.79, 14.25], [-6.3, -7.19, 14.55], [-4.5, -6.03, 17.15], [-6.3, -4.44, 17.44], [-4.5, -6.64, 19.51], [-6.3, -8.24, 19.81], [-4.5, -4.99, 22.41], [-6.3, -6.58, 22.7], [-4.5, -8.79, 24.77], [-6.3, -7.19, 25.07], [-4.5, -6.18, 27.74], [-6.29, -4.58, 28.08], [-4.47, -6.73, 30.15], [-6.28, -8.24, 30.42], [-8.11, -6.17, 6.52], [-2.7, -4.57, 6.83], [-8.1, -6.76, 8.87], [-9.9, -8.36, 9.17], [-8.1, -4.99, 11.89], [-2.7, -6.58, 12.18], [-8.1, -8.79, 14.25], [-9.91, -7.19, 14.55], [-8.1, -6.03, 17.15], [-2.7, -4.44, 17.44], [-8.1, -6.64, 19.51], [-9.91, -8.24, 19.81], [-8.1, -4.99, 22.41], [-2.7, -6.58, 22.7], [-8.1, -8.79, 24.77], [-9.91, -7.19, 25.07], [-8.07, -6.18, 27.75], [-2.68, -4.58, 27.96], [-8.11, -6.71, 30.18], [-9.91, -8.35, 30.48], [-2.66, -1.89, 57.41], [-8.55, -7.37, 55.57], [-4.96, -4.77, 55.67], [-8.57, -4.24, 55.63], [-5.1, -8.16, 55.62], [-4.57, -2.2, 56.0], [-6.8, -1.75, 54.42], [-3.23, -1.74, 53.88], [-4.83, -7.39, 52.23], [-8.42, -4.73, 52.2], [-4.89, -4.14, 52.2], [-8.54, -8.14, 52.26], [-1.21, -2.0, 52.34], [-3.05, -1.71, 50.49], [-6.66, -1.71, 50.49], [-8.46, -7.43, 48.68], [-4.86, -4.8, 48.68], [-8.46, -4.11, 48.68], [-4.86, -8.13, 48.68], [-4.86, -1.7, 48.68], [-6.66, -1.71, 46.86], [-3.06, -1.71, 46.87], [-4.86, -7.43, 45.06], [-8.46, -4.8, 45.06], [-4.86, -4.11, 45.05], [-8.46, -8.13, 45.05], [-1.26, -1.7, 45.06], [-3.05, -1.71, 43.24], [-6.66, -1.71, 43.25], [-8.46, -7.43, 41.43], [-4.86, -4.8, 41.43], [-8.46, -4.11, 41.43], [-4.86, -8.13, 41.43], [-4.86, -1.7, 41.43], [-6.66, -1.71, 39.62], [-3.06, -1.71, 39.62], [-4.82, -7.37, 37.82], [-8.38, -4.74, 37.9], [-4.91, -4.15, 37.95], [-8.55, -8.16, 37.84], [-1.21, -2.07, 37.78], [-3.26, -1.84, 36.26], [-6.82, -1.79, 35.68], [-8.55, -7.44, 34.5], [-4.99, -4.75, 34.17], [-8.59, -4.29, 34.43], [-5.12, -8.09, 34.5], [-4.69, -2.18, 34.2], [-2.68, -1.79, 32.79]], "largest_force_eV_per_A": 0.029}, "notes_on_the_results": {"warnings": ["Ba₄As₂O's bare levels, and so the dipole, are those of its partly filled plane, and may be far from a real surface's. So may the line-up, where the crystals hardly bond.", "In r²SCAN's narrower gaps the two crystals' bands overlap, so charge that passes between them may make the offsets too small."]}, "run_times": ["structure search with the learned potential PET-MAD and D3 (129 atoms): 316 s on 16 vCPUs (AMD EPYC).", "r²SCAN+rVV10 potentials and edges of a bulk crystal in our DFT code, 2 runs (7 to 8 atoms): 6 s each on 16 vCPUs (AMD EPYC, Intel Xeon).", "HSE06 band edges of a bulk crystal in our DFT code, 2 runs (7 to 8 atoms): 6 to 10 s each on 16 vCPUs (AMD EPYC).", "r²SCAN+rVV10 relaxation of a slab in our DFT code, 3 runs (49 to 129 atoms): 83 to 746 s each on 16 vCPUs (AMD EPYC).", "r²SCAN+rVV10 single point of a slab in our DFT code, 3 runs (49 to 129 atoms): 82 to 395 s each on 16 vCPUs (AMD EPYC, Intel Xeon)."]}